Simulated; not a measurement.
{"title": "He dissolved in NbAl₃, between its sites and at its vacancies", "series": ["He in intermetallic compounds, at vacancies", "He in intermetallic compounds, between the sites", "Light impurities in NbAl₃, at Al vacancies", "Light impurities in NbAl₃, at Nb vacancies", "Light impurities in NbAl₃, between the sites"], "method": "Plane-wave PAW DFT in VASP 6.6.1, in a neutral periodic cell of the ideal crystal, of fixed size, with no spin–orbit coupling. The supercells have no spin, though PBEsol tested the guest's main structures for a moment. The learned potentials PET-MAD-S 1.6 and PET-OMAD-S 1.0 proposed structures and shaped the optimiser's steps, and give none of the values. r²SCAN relaxed them with quicker settings: a coarse 2×2×2 k-mesh, a smearing of 0.2 eV, a cutoff of 400 eV, and softer PAW datasets, some with fewer semicore shells. Those also gave the guest's force constants, by central differences with the host held still. Its final energies are single points at 500 eV, with the recommended or harder datasets, on a 5×5×4 mesh in the coarse mesh's density (Harris's energy), extrapolated from a smearing of 0.1 eV to none. For those each structure was given any symmetry that it had within 0.1 Å, and stretched to those datasets' lattice, which was relaxed at 800 eV. r²SCAN+rVV10, PBEsol and RPBE gave single points at those structures on the coarse mesh, stretched to each one's own lattice (for r²SCAN+rVV10 only to first order, by the pressure), and take r²SCAN's correction for the mesh and its force constants. Each relaxed its own gases and elements.", "search": "Each potential relaxed the guest from starts all over the crystal and within 2.8 Å of each vacancy, and shook the lowest forms. Forms with a neighbour of another element in the vacancy, and the guest at that neighbour's site, were also sought. r²SCAN screened the unlike low ones by single points, and relaxed the likeliest. A lower form can be missed, and the guest meets no other defect or guest. Twenty random cases were searched again, harder and from another seed but with the same potentials. They gave no lower interstitial, and one trap that was 0.04 eV lower. ", "definitions": "A solution energy is that of putting one guest atom in the crystal, in the lowest form found, and is positive where that costs energy. It's static unless it has the zero-point energies, of the guest and the gas alone. At a vacancy the guest may take the empty site or lie beside it, and the removed atom joins its own pure element (face-centred cubic Al; body-centred cubic Nb), so those energies are lower in a crystal that is poor in that element, and the sites are not for one equilibrium. A binding energy is that gained when an interstitial guest meets a vacancy that is already there. A solubility is the guests per host atom in equilibrium with 1 bar of each named gas, for an ideal gas and guests that don't meet. Above about −2 it only says how far the guest's activity must fall for the solution to be dilute, and any compound that the guest forms with the host would cap it. Values at a temperature count the guest's own harmonic vibrations and its equivalent places, but not the host's vibrations, expansion, melting or changes of phase, which can be worth a decade or two. A relaxation volume is the defect's swelling of the crystal at a fixed shape: the rise in the cell's pressure times its volume, over the bulk modulus for an even scaling of the perfect crystal. A free crystal's can differ much where the crystal is anisotropic or its atoms shift under pressure, and a small one even in sign. The strain energy is roughly what the even swelling would release, and hasn't been taken off.", "known_errors": "We found no sound measurement for this sort of guest and host, so these values are unchecked. In tests, a still finer mesh moved solution and binding energies by up to 0.07 eV (6%) in eight cases, harder datasets at 600 eV by up to 0.04 eV (1%) in six, and a self-consistent density moved five solution energies by up to 0.03 eV (1%). Seventeen metals' vacancies were within 3% of a second program's. The fine mesh's own correction can be 0.6 eV (20 to 60%), so the other methods, which borrow it, aren't wholly independent. The cell's size wasn't tested. Relaxation volumes come from the coarse mesh, and were up to 12% off for five interstitials, and probably about 20% for copper's vacancy, though one doubtful test gave 50%.", "host": {"name": "NbAl₃", "structure": "TiAl₃ type", "space_group": "I4/mmm (139)", "r²SCAN lattice constants, Å": [3.831, 3.831, 8.57], "r²SCAN bulk modulus, under a uniform stretch with no relaxation, GPa": 137, "supercell": "108 sites, about 12 Å or more from their images", "formation energy, eV per atom": {"r²SCAN": -0.48, "r²SCAN+rVV10": -0.48, "PBEsol": -0.42, "RPBE": -0.42}, "r²SCAN mean Bader charges, e": {"Nb": -0.7, "Al": 0.23}}, "forms": {"as an interstitial": {"solution energy, eV": {"from He gas": {"static": {"r²SCAN": 3.9, "r²SCAN+rVV10": 3.88, "PBEsol": 3.6, "RPBE": 3.82}, "with zero-point energies": {"r²SCAN": 4.01, "r²SCAN+rVV10": 3.99, "PBEsol": 3.71, "RPBE": 3.93}}}, "agreement": "r²SCAN, r²SCAN+rVV10, PBEsol and RPBE put the static solution energy from He gas from 3.60 to 3.90 eV, a spread of 8% of r²SCAN's value.", "log₁₀ of the solubility in this form": {"under He": {"100 °C": {"r²SCAN": -60.0, "r²SCAN+rVV10": -59.8, "PBEsol": -56.0, "RPBE": -59.0}, "400 °C": {"r²SCAN": -36.3, "r²SCAN+rVV10": -36.1, "PBEsol": -34.0, "RPBE": -35.7}, "800 °C": {"r²SCAN": -25.2, "r²SCAN+rVV10": -25.1, "PBEsol": -23.8, "RPBE": -24.9}}}, "r²SCAN's lowest form": {"form": "The guest lies 1.29 Å from the nearest site, which is one of Al.", "guest's nearest atoms' distances, Å": {"Al": [1.75, 2.18, 2.18, 2.18, 2.18]}, "guest's Bader charge, e": -0.27, "guest's Bader volume, Å³": 4.5, "quanta of the guest's vibrations, meV": [69, 69, 82], "relaxation volume, Å³": 7.9, "strain energy of the fixed cell, eV": 0.02, "atoms around the guest (x y z from it, Å)": "Al 0.00 0.00 -1.75; Al 0.00 1.99 0.89; Al 0.00 -1.99 0.89; Al -1.99 0.00 0.89; Al 1.99 0.00 0.89; Nb 0.00 0.00 3.00; Nb 1.92 1.92 -1.30; Nb 1.92 -1.92 -1.30; Nb -1.92 1.92 -1.30; Nb -1.92 -1.92 -1.30"}}, "at the Al vacancy": {"site": "Al has 2 kinds of site, and its lowest vacancy found is on the Wyckoff site 2b with or without the guest.", "lone vacancy's formation energy, eV": {"r²SCAN": 2.44, "r²SCAN+rVV10": 2.51, "PBEsol": 2.31, "RPBE": 2.07}, "solution energy, with the making of the vacancy, eV": {"from He gas": {"static": {"r²SCAN": 3.93, "r²SCAN+rVV10": 3.97, "PBEsol": 3.73, "RPBE": 3.66}, "with zero-point energies": {"r²SCAN": 4.0, "r²SCAN+rVV10": 4.03, "PBEsol": 3.79, "RPBE": 3.72}}}, "binding energy, eV": {"static": {"r²SCAN": 2.41, "r²SCAN+rVV10": 2.42, "PBEsol": 2.18, "RPBE": 2.23}, "with zero-point energies": {"r²SCAN": 2.46, "r²SCAN+rVV10": 2.46, "PBEsol": 2.22, "RPBE": 2.28}}, "agreement": "r²SCAN, r²SCAN+rVV10, PBEsol and RPBE put the static binding energy from 2.18 to 2.42 eV, a spread of 10% of r²SCAN's value.", "log₁₀ of the vacancies per host atom that would trap half of the guests": {"100 °C": {"r²SCAN": -33.7, "r²SCAN+rVV10": -33.8, "PBEsol": -30.6, "RPBE": -31.3}, "400 °C": {"r²SCAN": -19.1, "r²SCAN+rVV10": -19.2, "PBEsol": -17.3, "RPBE": -17.7}, "800 °C": {"r²SCAN": -12.3, "r²SCAN+rVV10": -12.4, "PBEsol": -11.2, "RPBE": -11.5}}, "in r²SCAN": {"form": "The guest is on a site of Al, 0.0 Å from its centre.", "guest's nearest atoms' distances, Å": {"Nb": [2.76, 2.76, 2.76, 2.76], "Al": [2.86, 2.86, 2.86, 2.86, 2.86, 2.86, 2.86, 2.86]}, "guest's Bader charge, e": -0.11, "guest's Bader volume, Å³": 6.0, "quanta of the guest's vibrations, meV": [40, 40, 50], "relaxation volume, Å³": 1.1, "strain energy of the fixed cell, eV": 0.0, "atoms around the guest (x y z from it, Å)": "Nb 1.95 1.95 0.00; Nb 1.95 -1.95 0.00; Nb -1.95 1.95 0.00; Nb -1.95 -1.95 0.00; Al 1.93 0.00 -2.12; Al 0.00 -1.93 -2.12; Al 0.00 1.93 -2.12; Al -1.93 0.00 -2.12; Al 0.00 1.93 2.12; Al 0.00 -1.93 2.12; Al -1.93 0.00 2.12; Al 1.93 0.00 2.12"}}, "at the Nb vacancy": {"lone vacancy's formation energy, eV": {"r²SCAN": 2.8, "r²SCAN+rVV10": 2.84, "PBEsol": 2.49, "RPBE": 2.37}, "solution energy, with the making of the vacancy, eV": {"from He gas": {"static": {"r²SCAN": 3.81, "r²SCAN+rVV10": 3.82, "PBEsol": 3.36, "RPBE": 3.42}, "with zero-point energies": {"r²SCAN": 3.89, "r²SCAN+rVV10": 3.9, "PBEsol": 3.44, "RPBE": 3.5}}}, "binding energy, eV": {"static": {"r²SCAN": 2.89, "r²SCAN+rVV10": 2.9, "PBEsol": 2.73, "RPBE": 2.77}, "with zero-point energies": {"r²SCAN": 2.92, "r²SCAN+rVV10": 2.93, "PBEsol": 2.76, "RPBE": 2.8}}, "agreement": "r²SCAN, r²SCAN+rVV10, PBEsol and RPBE put the static binding energy from 2.73 to 2.90 eV, a spread of 6% of r²SCAN's value.", "log₁₀ of the vacancies per host atom that would trap half of the guests": {"100 °C": {"r²SCAN": -39.8, "r²SCAN+rVV10": -40.0, "PBEsol": -37.7, "RPBE": -38.2}, "400 °C": {"r²SCAN": -22.4, "r²SCAN+rVV10": -22.5, "PBEsol": -21.2, "RPBE": -21.5}, "800 °C": {"r²SCAN": -14.3, "r²SCAN+rVV10": -14.3, "PBEsol": -13.5, "RPBE": -13.7}}, "in r²SCAN": {"form": "The guest is on a site of Nb, 0.0 Å from its centre.", "guest's nearest atoms' distances, Å": {"Al": [2.64, 2.64, 2.64, 2.64, 2.91, 2.91, 2.91, 2.91, 2.91, 2.91, 2.91, 2.91]}, "guest's Bader charge, e": -0.11, "guest's Bader volume, Å³": 6.2, "quanta of the guest's vibrations, meV": [52, 52, 56], "relaxation volume, Å³": 0.8, "strain energy of the fixed cell, eV": 0.0, "atoms around the guest (x y z from it, Å)": "Al -1.87 -1.87 0.00; Al -1.87 1.87 0.00; Al 1.87 -1.87 0.00; Al 1.87 1.87 0.00; Al 0.00 -1.95 -2.17; Al 0.00 1.95 -2.17; Al -1.95 0.00 -2.17; Al 1.95 0.00 -2.17; Al -1.95 0.00 2.17; Al 1.95 0.00 2.17; Al 0.00 -1.95 2.17; Al 0.00 1.95 2.17"}}}, "run_times": ["a perfect crystal, relaxed in r²SCAN in VASP, 4 runs (1 to 4 atoms): 50 to 892 s each on 32 vCPUs (AMD EPYC).", "a perfect crystal, relaxed in PBEsol in VASP, 3 runs (1 to 4 atoms): 27 to 309 s each on 32 vCPUs (AMD EPYC).", "a perfect crystal, relaxed in RPBE in VASP, 3 runs (1 to 4 atoms): 27 to 471 s each on 32 vCPUs (AMD EPYC, Intel Xeon).", "a perfect crystal, relaxed in r²SCAN+rVV10 in VASP, 3 runs (1 to 4 atoms): 52 to 593 s each on 32 vCPUs (AMD EPYC).", "a reference gas, relaxed in r²SCAN in VASP, with its vibrations (1 atoms): 48 s on 16 vCPUs (AMD EPYC).", "a reference gas, relaxed in PBEsol in VASP, with its vibrations (1 atoms): 33 s on 16 vCPUs (AMD EPYC).", "a reference gas, relaxed in RPBE in VASP, with its vibrations (1 atoms): 43 s on 16 vCPUs (AMD EPYC).", "a reference gas, relaxed in r²SCAN+rVV10 in VASP, with its vibrations (1 atoms): 65 s on 16 vCPUs (AMD EPYC).", "single points in r²SCAN and r²SCAN+rVV10 in VASP, with Bader charges by critic2, and r²SCAN's levels on the fine mesh, 10 runs (107 to 109 atoms): 1,783 to 4,311 s each on 32 vCPUs (AMD EPYC, Intel Xeon).", "a PBEsol single point in VASP, on the coarse mesh, 10 runs (107 to 109 atoms): 289 to 682 s each on 16 vCPUs (AMD EPYC, Intel Xeon).", "a RPBE single point in VASP, on the coarse mesh, 10 runs (107 to 109 atoms): 448 to 825 s each on 16 vCPUs (AMD EPYC, Intel Xeon).", "a search for forms and paths with the learned potential PET-MAD-S 1.6, which only proposes structures (109 atoms): 1,836 s on 8 vCPUs (AMD EPYC).", "a search for forms and paths with the learned potential PET-OMAD-S 1.0, which only proposes structures (109 atoms): 300 s on 8 vCPUs (Intel Xeon).", "the choice of the next runs, with any further paths from the learned potential PET-MAD-S 1.6, 12 runs: 2 to 541 s each on 4 vCPUs (AMD EPYC, Intel Xeon).", "a r²SCAN single point in VASP, to screen a proposed structure, 31 runs (107 to 109 atoms): 345 to 1,638 s each on 16 vCPUs (AMD EPYC, Intel Xeon).", "a r²SCAN relaxation in VASP, with the guest's force constants, 7 runs (108 to 109 atoms): 1,317 to 2,738 s each on 32 vCPUs (AMD EPYC, Intel Xeon).", "a r²SCAN search for a saddle in VASP, with the guest's force constants and a descent to its ends, 10 runs (109 atoms): 964 to 5,249 s each on 32 vCPUs (AMD EPYC, Intel Xeon).", "a r²SCAN search for a saddle in VASP, from an elastic band, with the guest's force constants and a descent to its ends, 2 runs (109 atoms): 17,936 to 30,607 s each on 32 vCPUs (AMD EPYC).", "PBEsol single points in VASP, with and without spin, 4 runs (108 to 109 atoms): 1,039 to 1,515 s each on 16 vCPUs (AMD EPYC).", "a search for single sites' forms with the learned potential PET-MAD-S 1.6, which only proposes structures, 2 runs (107 atoms): 282 to 383 s each on 4 vCPUs (Intel Xeon).", "a search for single sites' forms with the learned potential PET-OMat-S 1.0, which only proposes structures, 2 runs (107 atoms): 157 to 212 s each on 4 vCPUs (Intel Xeon).", "a r²SCAN relaxation in VASP, 2 runs (107 atoms): 784 to 1,530 s each on 32 vCPUs (AMD EPYC, Intel Xeon).", "a search for the guest's forms at a vacancy with the learned potential PET-MAD-S 1.6, which only proposes structures, 4 runs (108 atoms): 171 to 357 s each on 8 vCPUs (AMD EPYC).", "a search for the guest's forms at a vacancy with the learned potential PET-OMAD-S 1.0, which only proposes structures, 2 runs (108 atoms): 135 to 162 s each on 8 vCPUs (AMD EPYC)."]}